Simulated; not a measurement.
{"material": "Fm-3m PbS(111) on R-3 NiTiO₃(0001)", "family": "junctions of semiconductors and insulators", "design": {"substrate": "NiTiO3", "film": "PbS", "fit": 1}, "method": "One abrupt interface between two stoichiometric slabs in vacuum, at 0 K, with the film strained to the substrate. Indices are on the axes of each space group's standard setting. Each crystal was relaxed beforehand in r²SCAN+rVV10 in VASP. The learned potential PET-MAD ranked its faces and endings, and with D3 chose the arrangement, and but for magnetic metals and some other magnets set the film's thinning and inner displacements and each slab's far face, which DFT holds as they are. r²SCAN+rVV10 in our DFT code (PAW, 480 eV, dipole correction) relaxed up to 6 Å on each side of the interface, and the same atoms of each slab alone, for up to three pairs of endings. The values are those of the pair with the highest work of separation less the cost of its two cuts, which is the potential's less what the bare slabs gain in DFT. Band edges are those of the unstrained bulk crystals in HSE06, plus any spin–orbit shift, lined up by the atoms' potentials in each slab's middle, and followed to the interface along any field there. The spin–orbit shifts of PbS are HSE06's own, on that build. They're how far the whole zone's edges move, against the mean potential, when the coupling is turned on.", "check_against_measurements": {"summary": "The valence offsets were compared with published measurements on 103 pairs, whatever face was measured, and the conduction offsets on 40, many of them derived from measured gaps. They were 0.91 and 0.93 eV off (root mean square). Half of the valence offsets were within 0.38 eV, but 19 missed by over 1 eV, and the worst by 3.9 eV. Sorted afterwards, those with a face that is said to be made neutral by a partly filled plane, or with a warning of a field, did no better than predicting no change, and those with a gap of over 6 eV were about 1.2 eV off. The work and the dipole are unchecked. About a fifth of the library was added after this comparison: most of its magnets, ordered alloys and semimetals, every crystal of over 24 atoms, and those with Pr, Nd or a noble gas.", "properties": {"valence offset": {"bar": "missed, with a mean error in a change of 0.92 eV, against a bar of 0.35 and 1.76 for predicting no change", "least_change_taken_as_resolved": "0.95 eV"}, "conduction offset": {"bar": "missed, with a mean error in a change of 0.70 eV, against a bar of 0.35 and 1.42 for predicting no change", "least_change_taken_as_resolved": "0.95 eV"}}}, "known_limit": "Our DFT code often warns that a k-mesh, which is shifted off Γ, lacks the crystal's symmetry. For 107 bulk crystals with that warning, the HSE06 gaps were within 0.1 eV of VASP's. Its effect on the slabs is untested.", "warnings": ["HSE06 can miss a magnet's gap by over 1 eV. It makes those of iron(III)'s and chromium(III)'s oxides too wide, and those of manganese(II)'s compounds too narrow.", "Nothing tests how far the two crystals would react in time, or whether this interface could be grown. Other faces, endings or oxygen contents can give very different values."], "caution": "Some of these results are doubtful; see the notes after them.", "substrate": {"formula": "NiTiO3", "space_group": "R-3", "lattice_lengths_A": [5.018, 5.018, 13.658], "face": "(0001)", "cells_in_the_ending": 1, "outer_planes_before_relaxing": "Ni, O₃ at 0.9 Å, Ti at 1.7 Å, Ti at 2.4 Å", "on_the_relaxed_bare_face": "each element's outermost atom lies at a depth of 0.0 Å for Ni, 0.5 Å for O and 1.3 Å for Ti", "hse06_gap_eV": 4.16, "r2scan_rvv10_gap_without_spin_orbit_coupling_eV": 2.34, "spin_orbit_coupling_included": false, "bare_ionisation_energy_eV": 7.24, "bare_electron_affinity_eV": 3.08}, "film": {"formula": "PbS", "space_group": "Fm-3m", "lattice_lengths_A": [5.944, 5.944, 5.944], "face": "(111)", "cells_in_the_ending": 2, "outer_planes_before_relaxing": "Pb, S₂ at 1.7 Å", "on_the_relaxed_bare_face": "each element's outermost atom lies at a depth of 0.0 Å for Pb and 1.3 Å for S", "note": "The lattice lengths are the unstrained crystal's, and the bare levels the strained film's.", "hse06_gap_eV": 0.3, "r2scan_rvv10_gap_without_spin_orbit_coupling_eV": 0.59, "spin_orbit_coupling_included": true, "bare_ionisation_energy_eV": 4.1, "bare_electron_affinity_eV": 3.8}, "fit": "4 cells of PbS(111) on 3 of NiTiO₃(0001), with [10-1] along [10-10], in 65.4 Å² and 176 atoms; the film is strained by +3.4% and +3.4% in the plane and −4.0% along its normal", "values": {"valence_offset_eV": 2.73, "conduction_offset_eV": -1.13, "work_of_separation_J_per_m2": 0.87, "shortest_distance_across_A": 2.29, "interface_dipole_eV": -0.41, "alignment": "straddling (type I), with the lower conduction edge in PbS and the higher valence edge in PbS"}, "standard_errors": {}, "definitions": {"valence_offset_eV": "The film's valence edge less the substrate's.", "conduction_offset_eV": "The film's conduction edge less the substrate's.", "work_of_separation_J_per_m2": "The energy to part the interface into two relaxed slabs, with the film still strained.", "shortest_distance_across_A": "The shortest distance between an atom of the substrate and one of the film.", "interface_dipole_eV": "How far joining raises the film's levels against the substrate's, from where a common vacuum level puts them."}, "search": ["the learned potential PET-MAD, with D3's dispersion, relaxed 32 placings, and has a work of separation of 0.88 J/m² for this one", "NiTiO₃ ends, before relaxing and in one cell of its face, in Ni, O₃ at 0.9 Å, Ti at 1.7 Å, Ti at 2.4 Å", "PbS(111) is made neutral by a partly filled outer plane, and ends, before relaxing and in 2 cells of its face, in Pb, S₂ at 1.7 Å", "the potential has no spin, and was given Mg in place of Ni"], "other_endings": [], "bonding": "shortest distance across 2.29 Å (S–Ni, the film's atom first); contacts within 1.17 times their covalent radii and 0.7 Å of both atoms' shortest: S–Ni 3.1 per nm² at 2.29 Å", "magnetism": ["bulk NiTiO₃ is antiferromagnetic, with 1.6 µB on Ni, which came lowest from 8 collinear starts in VASP's r²SCAN before it was relaxed, by 3 meV for each magnetic atom; longer and non-collinear orders weren't tried, and the real crystal's may differ", "in our DFT code's spheres, which differ from VASP's, its magnetic atoms nearest the interface have 1.5 to 1.6 µB on Ni, against 1.5 µB on Ni at the bare face; inside the slab they have 1.6 µB on Ni", "NiTiO₃'s cells are counted as magnetic ones, and its slab's moments needn't cancel", "with spins started as in the bulk, the joined cell has 0.0 µB, and its parts 0.0"], "moments_of_the_structures_atoms_bohr_magnetons": [1.54, 0.07, 0.07, 0.07, 0.01, -0.04, -0.07, -0.07, -0.07, -1.62, -1.63, -0.07, -0.07, -0.07, -0.04, 0.04, 0.07, 0.07, 0.07, 1.62, 1.62, 0.07, 0.07, 0.07, 0.05, -0.04, -0.07, -0.08, -0.08, -1.62, -1.59, -0.07, -0.02, -0.07, -0.04, 0.01, 0.05, 0.05, 0.05, 1.56, 1.54, 0.07, 0.07, 0.07, 0.01, -0.04, -0.07, -0.07, -0.07, -1.62, -1.63, -0.07, -0.07, -0.07, -0.04, 0.04, 0.07, 0.07, 0.07, 1.62, 1.62, 0.07, 0.07, 0.07, 0.05, -0.04, -0.07, -0.07, -0.07, -1.62, -1.62, -0.02, -0.08, -0.07, -0.04, 0.01, 0.03, 0.05, 0.03, 1.56, 1.54, 0.07, 0.07, 0.07, 0.01, -0.04, -0.07, -0.07, -0.07, -1.62, -1.63, -0.07, -0.07, -0.07, -0.04, 0.04, 0.07, 0.07, 0.07, 1.62, 1.61, 0.07, 0.07, 0.07, 0.05, -0.04, -0.07, -0.07, -0.07, -1.62, -1.62, -0.08, -0.07, -0.02, -0.03, 0.01, 0.05, 0.05, 0.05, 1.54, 0.0, 0.0, -0.0, -0.0, 0.0, -0.0, 0.0, 0.0, -0.0, 0.0, 0.0, 0.0, 0.0, 0.0, 0.0, 0.0, 0.0, 0.0, 0.0, -0.0, 0.0, 0.0, 0.0, 0.0, 0.0, 0.03, 0.03, 0.0, 0.0, 0.0, -0.0, -0.0, 0.0, -0.0, 0.0, 0.0, 0.0, 0.0, 0.0, 0.0, 0.0, 0.0, 0.0, 0.0, 0.0, 0.0, 0.0, 0.0, 0.0, 0.01, 0.0, 0.0, 0.0, 0.01, 0.01, 0.0], "structure": {"cell_A": [[7.528, 4.346, 0.0], [-7.528, 4.346, 0.0], [0.0, 0.0, 56.0]], "symbols": "Ni O O O Ti Ti O O O Ni Ni O O O Ti Ti O O O Ni Ni O O O Ti Ti O O O Ni Ni O O O Ti Ti O O O Ni Ni O O O Ti Ti O O O Ni Ni O O O Ti Ti O O O Ni Ni O O O Ti Ti O O O Ni Ni O O O Ti Ti O O O Ni Ni O O O Ti Ti O O O Ni Ni O O O Ti Ti O O O Ni Ni O O O Ti Ti O O O Ni Ni O O O Ti Ti O O O Ni Pb S S Pb Pb S S Pb Pb S S Pb Pb S S Pb Pb S S Pb Pb S S Pb Pb S S Pb Pb S S Pb Pb S S Pb Pb S S Pb Pb S S Pb Pb S S Pb Pb S S Pb Pb S S Pb", "substrate_atoms": 120, "positions_from_the_learned_potential_A": [[-0.0, 5.8, 7.49], [-3.39, 3.08, 7.84], [1.85, 5.75, 7.84], [-5.99, 4.21, 7.84], [2.51, 7.24, 8.67], [2.51, 4.35, 9.18], [-4.18, 4.21, 10.05], [3.23, 5.86, 10.05], [0.95, 7.32, 10.05], [-0.0, 5.8, 11.01], [-5.02, 2.9, 11.53], [-0.82, 4.49, 12.48], [-0.72, 7.16, 12.48], [1.54, 5.74, 12.48], [0.0, 8.69, 13.27], [-0.0, 5.79, 13.89], [-1.69, 5.65, 14.68], [0.72, 7.33, 14.68], [0.97, 4.4, 14.68], [2.51, 7.24, 15.63], [2.51, 4.35, 16.08], [1.69, 5.94, 17.03], [-5.74, 4.26, 17.03], [-3.48, 2.84, 17.03], [0.0, 5.79, 17.82], [2.51, 7.24, 18.44], [0.82, 7.1, 19.23], [0.72, 4.43, 19.23], [-1.54, 5.85, 19.23], [-7.52, 4.35, 20.17], [-0.01, 5.79, 20.55], [-3.36, 3.05, 21.64], [1.68, 5.74, 21.75], [-5.98, 4.26, 21.65], [-5.01, 2.93, 22.52], [2.52, 4.29, 23.09], [-4.19, 4.2, 23.9], [3.25, 5.83, 23.87], [0.97, 7.34, 23.87], [-0.01, 5.81, 23.14], [2.51, 1.45, 7.49], [-0.88, 7.43, 7.84], [-3.17, 5.75, 7.84], [4.05, 4.21, 7.84], [5.02, 2.9, 8.67], [-2.51, 4.35, 9.18], [5.86, 4.21, 10.05], [-1.79, 5.86, 10.05], [3.46, 2.97, 10.05], [2.51, 1.45, 11.01], [5.02, 2.9, 11.53], [-5.84, 4.49, 12.48], [1.79, 2.81, 12.48], [-3.48, 5.74, 12.48], [2.51, 4.35, 13.27], [2.51, 1.45, 13.89], [0.82, 1.31, 14.68], [3.23, 2.98, 14.68], [-4.05, 4.4, 14.68], [-2.51, 7.24, 15.63], [-2.51, 4.35, 16.08], [-3.33, 5.94, 17.03], [4.3, 4.26, 17.03], [-0.97, 7.19, 17.03], [-5.02, 5.79, 17.82], [5.02, 2.9, 18.44], [3.33, 2.76, 19.23], [-4.3, 4.43, 19.23], [0.97, 1.51, 19.23], [2.51, 4.34, 20.18], [2.51, 1.46, 20.72], [-0.8, 7.26, 21.77], [-3.21, 5.73, 21.67], [4.05, 4.25, 21.68], [4.98, 2.9, 22.61], [-2.58, 4.35, 23.02], [5.89, 4.2, 23.84], [-1.82, 5.78, 23.88], [3.44, 2.95, 23.91], [2.48, 1.46, 24.77], [5.02, 5.8, 7.49], [1.62, 3.08, 7.84], [-0.66, 1.4, 7.84], [-0.97, 4.21, 7.84], [-0.0, 2.9, 8.67], [-0.0, 8.69, 9.18], [0.84, 4.21, 10.05], [0.72, 1.51, 10.05], [-1.56, 2.97, 10.05], [-2.51, 1.45, 11.01], [-0.0, 2.9, 11.53], [4.2, 4.49, 12.48], [-3.23, 2.81, 12.48], [-0.97, 1.39, 12.48], [-2.51, 4.35, 13.27], [-2.51, 1.45, 13.89], [3.33, 5.65, 14.68], [-1.79, 2.98, 14.68], [5.99, 4.4, 14.68], [0.0, 2.9, 15.63], [7.53, 4.35, 16.08], [-0.82, 1.59, 17.03], [-0.72, 4.26, 17.03], [1.54, 2.84, 17.03], [-2.51, 1.45, 17.82], [-0.0, 2.9, 18.44], [-1.69, 2.76, 19.23], [5.74, 4.43, 19.23], [3.48, 5.85, 19.23], [-2.52, 4.35, 20.16], [5.02, 5.78, 20.72], [1.66, 3.06, 21.67], [-0.69, 1.36, 21.65], [-0.88, 4.36, 21.73], [0.01, 2.87, 22.55], [0.01, 0.04, 23.07], [0.86, 4.22, 23.88], [0.72, 1.52, 23.86], [-1.59, 2.98, 23.81], [-2.44, 1.42, 24.62], [4.14, 4.24, 48.51], [-2.09, 2.0, 47.22], [-6.08, 4.56, 47.03], [2.82, 2.17, 45.46], [2.81, 6.54, 45.46], [3.98, 4.51, 43.78], [-3.41, 4.28, 43.85], [-5.99, 4.39, 42.15], [-2.22, 2.21, 42.15], [2.8, 2.21, 40.5], [2.8, 6.56, 40.5], [-3.48, 4.39, 38.85], [4.05, 4.39, 38.85], [-5.99, 4.39, 37.21], [-2.22, 2.21, 37.21], [2.8, 6.56, 35.56], [6.56, 4.39, 35.56], [-3.48, 4.39, 33.91], [4.05, 4.39, 33.91], [-2.22, 2.21, 32.27], [-5.99, 4.39, 32.27], [2.86, 6.46, 30.7], [6.51, 4.38, 30.7], [4.05, 4.42, 28.88], [-3.53, 4.57, 28.82], [-2.57, 2.18, 26.97], [-5.66, 4.97, 27.04], [2.23, 6.78, 25.97], [0.38, 2.07, 48.51], [1.68, 4.17, 47.22], [-2.32, 6.73, 47.03], [6.58, 4.34, 45.46], [-0.95, 4.37, 45.46], [0.22, 2.34, 43.78], [0.35, 6.45, 43.85], [-2.22, 6.56, 42.15], [1.54, 4.39, 42.15], [6.56, 4.39, 40.5], [-0.97, 4.39, 40.5], [0.29, 6.56, 38.85], [0.29, 2.21, 38.85], [-2.22, 6.56, 37.21], [1.54, 4.39, 37.21], [-0.97, 4.39, 35.56], [2.8, 2.21, 35.56], [0.29, 6.56, 33.91], [0.29, 2.21, 33.91], [1.54, 4.39, 32.27], [-2.22, 6.56, 32.27], [-0.9, 4.48, 30.64], [2.73, 2.22, 30.56], [0.43, 2.19, 28.89], [0.14, 6.5, 29.07], [1.46, 4.38, 27.49], [-2.11, 6.45, 27.41], [-0.94, 4.35, 26.0]], "relaxed_positions_A": [[-0.0, 5.8, 7.49], [-3.39, 3.08, 7.84], [1.85, 5.75, 7.84], [-5.99, 4.21, 7.84], [2.51, 7.24, 8.67], [2.51, 4.35, 9.18], [-4.18, 4.21, 10.05], [3.23, 5.86, 10.05], [0.95, 7.32, 10.05], [-0.0, 5.8, 11.01], [-5.02, 2.9, 11.53], [-0.82, 4.49, 12.48], [-0.72, 7.16, 12.48], [1.54, 5.74, 12.48], [0.0, 8.69, 13.27], [0.0, 5.79, 13.89], [-1.69, 5.65, 14.68], [0.72, 7.33, 14.68], [0.97, 4.4, 14.68], [2.51, 7.24, 15.63], [2.51, 4.35, 16.08], [1.69, 5.94, 17.03], [-5.74, 4.26, 17.03], [-3.48, 2.84, 17.03], [0.0, 5.79, 17.82], [2.51, 7.24, 18.44], [0.82, 7.1, 19.23], [0.72, 4.43, 19.23], [-1.54, 5.85, 19.23], [-7.52, 4.34, 20.22], [-0.0, 5.79, 20.51], [-3.36, 3.04, 21.59], [1.71, 5.73, 21.67], [-5.97, 4.27, 21.6], [-5.01, 2.94, 22.49], [2.53, 4.3, 23.05], [-4.21, 4.23, 23.84], [3.29, 5.83, 23.83], [0.95, 7.31, 23.81], [-0.01, 5.8, 22.96], [2.51, 1.45, 7.49], [-0.88, 7.43, 7.84], [-3.17, 5.75, 7.84], [4.05, 4.21, 7.84], [5.02, 2.9, 8.67], [-2.51, 4.35, 9.18], [5.86, 4.21, 10.05], [-1.79, 5.86, 10.05], [3.46, 2.97, 10.05], [2.51, 1.45, 11.01], [5.02, 2.9, 11.53], [-5.84, 4.49, 12.48], [1.79, 2.81, 12.48], [-3.48, 5.74, 12.48], [2.51, 4.35, 13.27], [2.51, 1.45, 13.89], [0.82, 1.31, 14.68], [3.23, 2.98, 14.68], [-4.05, 4.4, 14.68], [-2.51, 7.24, 15.63], [-2.51, 4.35, 16.08], [-3.33, 5.94, 17.03], [4.3, 4.26, 17.03], [-0.97, 7.19, 17.03], [-5.02, 5.79, 17.82], [5.02, 2.9, 18.44], [3.33, 2.76, 19.23], [-4.3, 4.43, 19.23], [0.97, 1.51, 19.23], [2.51, 4.34, 20.23], [2.51, 1.45, 20.65], [-0.81, 7.29, 21.68], [-3.23, 5.72, 21.6], [4.05, 4.26, 21.63], [4.96, 2.89, 22.57], [-2.58, 4.33, 22.98], [5.84, 4.24, 23.77], [-1.8, 5.8, 23.81], [3.41, 2.9, 23.81], [2.47, 1.45, 24.76], [5.02, 5.8, 7.49], [1.62, 3.08, 7.84], [-0.66, 1.4, 7.84], [-0.97, 4.21, 7.84], [-0.0, 2.9, 8.67], [-0.0, 8.69, 9.18], [0.84, 4.21, 10.05], [0.72, 1.51, 10.05], [-1.56, 2.97, 10.05], [-2.51, 1.45, 11.01], [-0.0, 2.9, 11.53], [4.2, 4.49, 12.48], [-3.23, 2.81, 12.48], [-0.97, 1.39, 12.48], [-2.51, 4.35, 13.27], [-2.51, 1.45, 13.89], [3.33, 5.65, 14.68], [-1.79, 2.98, 14.68], [5.99, 4.4, 14.68], [0.0, 2.9, 15.63], [7.53, 4.35, 16.08], [-0.82, 1.59, 17.03], [-0.72, 4.26, 17.03], [1.54, 2.84, 17.03], [-2.51, 1.45, 17.82], [0.0, 2.9, 18.44], [-1.69, 2.76, 19.23], [5.74, 4.43, 19.23], [3.48, 5.85, 19.23], [-2.51, 4.35, 20.21], [5.02, 5.78, 20.66], [1.67, 3.04, 21.61], [-0.7, 1.36, 21.61], [-0.9, 4.34, 21.66], [0.03, 2.85, 22.53], [-0.01, 0.03, 23.04], [0.85, 4.23, 23.81], [0.75, 1.51, 23.8], [-1.6, 2.96, 23.77], [-2.43, 1.43, 24.67], [4.14, 4.24, 48.47], [-2.09, 1.99, 47.17], [-6.08, 4.55, 46.99], [2.82, 2.16, 45.42], [2.81, 6.54, 45.41], [3.98, 4.51, 43.73], [-3.41, 4.27, 43.8], [-5.99, 4.38, 42.1], [-2.22, 2.21, 42.1], [2.79, 2.21, 40.45], [2.79, 6.55, 40.45], [-3.48, 4.38, 38.81], [4.05, 4.38, 38.81], [-5.99, 4.38, 37.16], [-2.22, 2.21, 37.16], [2.79, 6.55, 35.51], [6.56, 4.38, 35.51], [-3.48, 4.38, 33.87], [4.05, 4.38, 33.87], [-2.22, 2.21, 32.22], [-5.99, 4.38, 32.22], [2.87, 6.46, 30.63], [6.51, 4.37, 30.66], [4.05, 4.44, 28.86], [-3.53, 4.61, 28.74], [-2.56, 2.22, 26.81], [-5.65, 5.02, 26.83], [2.23, 6.78, 25.91], [0.38, 2.07, 48.47], [1.68, 4.17, 47.17], [-2.32, 6.73, 46.99], [6.58, 4.34, 45.42], [-0.96, 4.36, 45.41], [0.21, 2.33, 43.73], [0.35, 6.45, 43.8], [-2.22, 6.55, 42.1], [1.54, 4.38, 42.1], [6.56, 4.38, 40.45], [-0.97, 4.38, 40.45], [0.29, 6.55, 38.81], [0.29, 2.21, 38.81], [-2.22, 6.55, 37.16], [1.54, 4.38, 37.16], [-0.97, 4.38, 35.51], [2.79, 2.21, 35.51], [0.29, 6.55, 33.87], [0.29, 2.21, 33.87], [1.54, 4.38, 32.22], [-2.22, 6.55, 32.22], [-0.92, 4.45, 30.53], [2.73, 2.22, 30.46], [0.44, 2.22, 28.83], [0.15, 6.51, 29.05], [1.49, 4.37, 27.46], [-2.1, 6.5, 27.38], [-0.9, 4.44, 25.92]], "largest_force_eV_per_A": 0.061}, "notes_on_the_results": {"warnings": ["The slab of NiTiO₃ carries a field, by which its levels are put 0.16 eV lower at the interface than in its middle. The values are less sure for that.", "PbS's bare levels, and so the dipole, are those of its partly filled plane, and may be far from a real surface's. So may the line-up, where the crystals hardly bond.", "Spin–orbit coupling may close or invert PbS's gap, so its edges may be out by a few tenths of an eV.", "The joined cell has rearranged, moving an atom of Ni in NiTiO₃ by 1.8 Å, and another search could end elsewhere.", "Alone, the slab of NiTiO₃ has rearranged, moving an atom of Ni by 1.7 Å, much as in the joined cell. Its bare levels are that slab's, and the work is measured against it.", "The comparison with measurements had no search of the whole zone, and took every spin–orbit shift from r²SCAN, so it doesn't test how the edges of PbS are found here."]}, "run_times": ["structure search with the learned potential PET-MAD and D3 (176 atoms): 234 s on 16 vCPUs (AMD EPYC).", "r²SCAN+rVV10 potentials and edges of a bulk crystal in our DFT code, 2 runs (2 to 20 atoms): 5 to 50 s each on 16 vCPUs (AMD EPYC, Intel Xeon).", "HSE06 band edges of a bulk crystal in our DFT code (20 atoms): 26 s on 60 vCPUs (Intel Xeon).", "HSE06 band edges of a bulk crystal in our DFT code (2 atoms): 8 s on 16 vCPUs (AMD EPYC).", "r²SCAN+rVV10 relaxation of a slab in our DFT code, 3 runs (56 to 176 atoms): 47 to 2,027 s each on 16 vCPUs (Intel Xeon).", "r²SCAN+rVV10 single point of a slab in our DFT code (176 atoms): 679 s on 60 vCPUs (Intel Xeon).", "r²SCAN+rVV10 single point of a slab in our DFT code, 2 runs (56 to 120 atoms): 94 to 411 s each on 16 vCPUs (Intel Xeon).", "HSE06 band edges of NiTiO₃, at listed points and over the zone, in our DFT code (20 atoms): 36 s on 16 vCPUs (AMD EPYC).", "HSE06 band edges of PbS, at listed points and over the zone, in our DFT code (2 atoms): 9 s on 16 vCPUs (AMD EPYC).", "HSE06 band edges of PbS over the zone, without and with spin–orbit coupling, each started from r²SCAN, in our DFT code (2 atoms): 54 s on 16 vCPUs (Intel Xeon)."]}